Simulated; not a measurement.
{"formula": "ZrMn5P3", "space_group": "P2_1/m", "property": "magnetic ground state among collinear orders", "method": {"name": "r²SCAN", "program": "dft", "known_error": "On metals of V to Ni other than oxides and halides in our tests, it told rightly whether a magnet has a net moment or is an antiferromagnet in 82 of 96, made strong magnets' net moments 14% too large on average, and gave moments to 13 of 22 that have no magnetic order. Its competing phases and elements may have used any of our builds. Put on one zero, their energies agreed within 0.13 meV per atom in nine of ten, but about one magnetic run in fifty ended in another state."}, "notes": ["The moments are spins alone, and a site's is that within a sphere whose radius is about 0.4 of its atom's shortest bond.", "A label such as Mn1 counts that element's sites, in the structure's order.", "Moments that are too large can reverse the polarisation's sign, as they do in iron.", "In our tests r²SCAN made most magnetic metals' net moments too large, a few by over half. A weak moment can be several times too large, and even a large one may not be real.", "r²SCAN's large moments on Mn made several metals' volumes over 5% too large in our tests."], "caution": "Some of these results are doubtful; see the notes after them.", "structure": {"cell": {"a": 7.14, "b": 3.581, "c": 9.442, "beta": 100.75}, "sites": [["Zr", "2e", 0.1886, 0.25, 0.2755], ["Mn", "2e", 0.0826, 0.25, 0.593], ["Mn", "2e", 0.3756, 0.25, 0.0034], ["Mn", "2e", 0.4642, 0.25, 0.5928], ["Mn", "2e", 0.6895, 0.25, 0.2227], ["Mn", "2e", 0.8737, 0.25, 0.9956], ["P", "2e", 0.0892, 0.25, 0.8375], ["P", "2e", 0.5818, 0.25, 0.8359], ["P", "2e", 0.7481, 0.25, 0.4933]], "relaxed_in": "r²SCAN", "starting_structure": "a guess, made by putting other elements into another crystal's structure, and relaxing or resizing it with learned potentials"}, "values": {"magnetic_order": "ferrimagnetic", "kind_of_order_is_decided_in_this_method": false, "net_moment_μB_per_formula_unit": 0.75, "magnetisation_T": 0.074, "site_moments_μB": {"Zr": -0.04, "Mn1": -2.76, "Mn2": 2.06, "Mn3": 2.71, "Mn4": -3.49, "Mn5": 2.23, "P2": -0.08}, "spin_polarisation_at_fermi_level_percent": -27, "list_of_orders": [{"order": "the ground state's order (spins opposed in none of the Mn5–Mn5 pairs at 2.52 Å, all of the Mn1–Mn3 pairs at 2.72 Å, all of the Mn2–Mn4 pairs at 2.72 Å and none of the Mn1–Mn4 pairs at 2.82 Å)", "energy_meV_per_magnetic_atom": -88}, {"order": "spins opposed in none of the Mn5–Mn5 pairs at 2.52 Å, all of the Mn1–Mn3 pairs at 2.72 Å, all of the Mn2–Mn4 pairs at 2.72 Å and half of the Mn1–Mn4 pairs at 2.82 Å", "energy_meV_per_magnetic_atom": -84}, {"order": "spins opposed in none of the Mn5–Mn5 pairs at 2.52 Å, all of the Mn1–Mn3 pairs at 2.72 Å, all of the Mn2–Mn4 pairs at 2.72 Å and all of the Mn1–Mn4 pairs at 2.82 Å", "energy_meV_per_magnetic_atom": -81}, {"order": "parallel spins", "energy_meV_per_magnetic_atom": 0}, {"order": "spins opposed in all of the Mn5–Mn5 pairs at 2.52 Å, none of the Mn1–Mn3 pairs at 2.72 Å, all of the Mn2–Mn4 pairs at 2.72 Å and all of the Mn1–Mn4 pairs at 2.82 Å", "energy_meV_per_magnetic_atom": 42}]}, "ground_state": {"method": "r²SCAN", "program": "dft", "energy_above_hull_meV_per_atom": 0}, "notes_on_the_results": {"notes": ["By their coarse meshes of k-points, the list's energies can be several meV off.", "The polarisation is averaged over about 0.1 eV, and is negative since it favours the minority spin.", "The magnetic order is undecided, since the lowest states are too close to rank with confidence. One of them has opposed spins and no net moment, and the values are for another. Spins are parallel out to 2.63 Å, and opposed in all of the Mn4–Mn5 pairs at 2.72 Å and in all of the Mn1–Mn3 pairs at 2.72 Å.", "This is the lowest state found from 82 collinear starts. The list's distances and energies, per Mn, are from rougher runs with fewer k-points, on one structure close to the final one. With the two compared states relaxed and with the full k-points, this state lies 69 meV per Mn below parallel spins. The list leaves out further states, from −40 up."]}}